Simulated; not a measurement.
{"title": "Ordered monolayers of R–COOH (R = 11-hydroxyundecyl) on bare monoclinic ZrO₂(-111)", "method": "Plane-wave PAW DFT in VASP 6.6.1, at 0 K with no vibrations. rev-vdW-DF2 relaxed the structures, and r²SCAN+rVV10, optB88-vdW and BEEF-vdW are single points on those. The three vdW-DFs use VASP's recommended PAW datasets at 500 eV, and r²SCAN+rVV10 harder ones at 600 eV. The single points have real-space projectors, a dipole correction and on a metal a finer mesh of k-points than the relaxations. Smearing is Gaussian, of 0.15 eV on a metal and otherwise 0.03, and energies are extrapolated to none. At each density, rigid molecules with extended chains were packed from random starts, the learned potential PET-MAD-S with D3 relaxed and varied the best of those, and DFT relaxed the lowest few. The free molecule is the lowest of up to four conformers, with its chain extended. A second search on the potential began from the lowest arrangements of the heads and their protons that it had found with ethyl tails.", "known_errors": "This kind of calculation missed our marks against measured monolayers, each of which was compared at its measured density, or else at the one with the lowest energy per molecule. For 33 layers the change of work function was off by 0.5 to 0.6 eV (69 to 87%, by the functional), mostly too negative, which is about as poor as guessing one value. Only 8 of those were measured from a clean face, and there rev-vdW-DF2 was off by 0.4 eV (56%). The tilts of 22 were off by 23° (109%), mostly too large. The thicknesses of 13 were off by 18%, and the densities of 18 by 19%, both mostly too small. The energies are unchecked. A second, harder search of 55 random layers found a packing over 0.1 eV lower for 3 of them, by up to 0.3 eV (16%). It moved their changes of work function, which depend strongly on the packing, by about 0.14 eV (12%) on average, and by up to 1.6 eV. Finer k-points moved 16 layers' energies by at most 0.02 eV (0.3% on average). The layer is a perfect crystal with at most three molecules in its cell, on a flat face. So small a cell can space the heads unevenly, which overstates a layer's crowding. A real layer has disordered chains, domains and pinholes, and may rebuild the face, as thiolates do on Cu, Ag and Au by binding adatoms. The search started from the stated form of the head, with acidic protons free to move, so another form may be lower. No barrier to forming the layer, or to its falling apart, was calculated. The energies leave out the entropy that a gas loses on binding, and any solvent, so they don't by themselves say which density forms. ", "face": {"name": "bare monoclinic ZrO₂(-111)", "made": "The slab was cut from the bulk crystal, with 3 trilayers, of which the lowest is held. Its back is bare and relaxed. It keeps the lattice constants of r²SCAN+rVV10, and was relaxed again in each layer's own cell."}, "molecule": {"formula": "C₁₂H₂₄O₃", "smiles": "OC(=O)CCCCCCCCCCCO", "R": "11-hydroxyundecyl"}, "equation": "R–COOH → RCOO* + H*", "notation": "* marks what is on the face, and a negative energy is downhill from the clean face and the gas. The H* is on one of the face's anions. A tilt is from the face's normal, and the thickness runs from the clean face's highest atom to each molecule's highest, both other than H, and is averaged over the cell's molecules. The change of work function is that of the vacuum level over the face, against that under the slab. It leaves out band bending.", "layers": [{"molecules_per_nm²": 4.51, "area_per_molecule_Å²": 22.2, "molecules_in_the_cell": 2, "k_points": "3×3", "energy_of_the_equation_per_molecule_eV": {"rev-vdW-DF2": -2.88, "r²SCAN+rVV10": -3.11, "optB88-vdW": -3.4, "BEEF-vdW": -2.17}, "energy_per_area_in_rev-vdW-DF2_eV_per_nm²": -13.0, "change_of_work_function_eV": {"rev-vdW-DF2": -1.27, "r²SCAN+rVV10": -1.25, "optB88-vdW": -1.26, "BEEF-vdW": -1.15}, "tilt_of_each_tail_degrees": [43, 42], "thickness_Å": 12.9, "gauche_bonds_within_the_cell's_tails": 0, "each_molecule's_bonds_to_the_face_Å": ["O–Zr 2.26", "O–Zr 2.17, O–Zr 2.22"], "packings_relaxed_with_the_potential": 476, "DFT's_other_packings_above_it_eV_per_molecule": [0.1, 0.14]}, {"molecules_per_nm²": 2.25, "area_per_molecule_Å²": 44.3, "molecules_in_the_cell": 1, "k_points": "3×3", "energy_of_the_equation_per_molecule_eV": {"rev-vdW-DF2": -3.14, "r²SCAN+rVV10": -3.42, "optB88-vdW": -3.63, "BEEF-vdW": -2.55}, "energy_per_area_in_rev-vdW-DF2_eV_per_nm²": -7.1, "change_of_work_function_eV": {"rev-vdW-DF2": -1.99, "r²SCAN+rVV10": -1.99, "optB88-vdW": -1.99, "BEEF-vdW": -1.91}, "tilt_of_each_tail_degrees": [66], "thickness_Å": 7.5, "gauche_bonds_within_the_cell's_tails": 1, "each_molecule's_bonds_to_the_face_Å": ["O–Zr 2.20, O–Zr 2.24"], "packings_relaxed_with_the_potential": 236, "DFT's_other_packings_above_it_eV_per_molecule": [0.0, 0.02]}], "between_the_densities": {"molecules_per_nm²_with_the_lowest_energy_per_molecule": {"rev-vdW-DF2": 2.25, "r²SCAN+rVV10": 2.25, "optB88-vdW": 2.25, "BEEF-vdW": 2.25}, "one_density_is_within_0.05_eV_of_the_lowest_in_every_method": true, "energy_of_each_added_molecule_eV": {"from 2.25 to 4.51 per nm²": {"rev-vdW-DF2": -2.6, "r²SCAN+rVV10": -2.8, "optB88-vdW": -3.2, "BEEF-vdW": -1.8}}, "note": "An added molecule's energy is a small difference between two layers, which magnifies their errors several times."}, "structure_of_one_layer": {"molecules_per_nm²": 4.51, "cell_Å": [[6.32, 3.705, 0.0], [-5.65, 3.705, 0.0], [0.0, 0.0, 48.0]], "atoms_Å": ["O -3.97 3.23 1.00 held", "O 5.03 4.15 1.45 held", "O -1.21 4.24 1.54 held", "Zr -2.44 2.35 1.90 held", "O 2.58 4.36 1.93 held", "Zr 3.83 2.60 2.15 held", "Zr 0.66 3.83 2.43 held", "O 1.80 2.03 2.14 held", "Zr 0.59 0.35 2.43 held", "O 0.23 5.85 2.95 held", "O -0.56 2.26 3.15 held", "O -3.38 3.10 3.50 held", "O 3.77 2.97 4.14", "O 1.05 3.92 4.53", "O 0.24 0.31 4.75", "Zr -0.11 5.78 5.08", "O -1.40 4.16 5.22", "Zr -0.27 2.31 5.32", "Zr -3.36 3.57 5.51", "O -2.22 1.73 5.61", "Zr 2.82 3.85 5.78", "O 1.80 1.88 6.05", "O 1.67 5.69 6.31", "O 4.51 2.90 6.67", "O -0.23 2.78 7.38", "O -3.00 3.69 7.72", "O 2.46 3.74 7.92", "Zr 1.48 1.77 8.19", "O 0.19 0.19 8.30", "Zr 2.00 5.76 8.49", "Zr 4.55 3.37 8.71", "O 0.04 5.16 8.78", "Zr -1.25 3.56 9.03", "O -2.29 1.65 9.16", "O -2.44 5.45 9.51", "O 0.50 2.57 9.87", "O 4.24 -0.16 11.28", "C 3.58 0.48 12.17", "O 2.79 1.44 11.92", "C 3.77 0.10 13.63", "C 4.58 -1.16 13.94", "C 4.67 -1.39 15.46", "C 5.47 -2.62 15.87", "C 5.56 -2.81 17.39", "C 6.34 -4.05 17.81", "C 6.43 -4.26 19.32", "C 7.23 -5.50 19.70", "C 7.38 -5.75 21.20", "C 8.26 -6.97 21.48", "C 8.59 -7.22 22.95", "O 9.77 -8.02 23.10", "H 4.22 0.98 14.12", "H 2.76 0.02 14.08", "H 5.60 -1.06 13.52", "H 4.13 -2.03 13.45", "H 3.65 -1.46 15.88", "H 5.12 -0.49 15.93", "H 6.50 -2.55 15.45", "H 5.02 -3.52 15.42", "H 4.53 -2.86 17.81", "H 6.02 -1.91 17.84", "H 7.37 -3.99 17.39", "H 5.89 -4.94 17.35", "H 5.41 -4.33 19.75", "H 6.88 -3.37 19.80", "H 8.24 -5.43 19.25", "H 6.77 -6.39 19.22", "H 7.82 -4.86 21.68", "H 6.38 -5.87 21.66", "H 9.22 -6.84 20.94", "H 7.80 -7.88 21.05", "H 8.71 -6.25 23.48", "H 7.78 -7.77 23.46", "H 10.52 -7.45 22.80", "O -0.35 7.01 10.81", "C 0.75 6.59 11.28", "O 1.79 6.31 10.58", "C 0.87 6.39 12.77", "C 1.66 5.13 13.11", "C 1.76 4.89 14.62", "C 2.57 3.64 14.97", "C 2.66 3.41 16.48", "C 3.45 2.16 16.86", "C 3.56 1.95 18.38", "C 4.36 0.71 18.77", "C 4.47 0.52 20.29", "C 5.28 -0.72 20.67", "C 5.39 -0.91 22.17", "O 6.05 -2.18 22.43", "H 1.38 7.29 13.17", "H -0.14 6.38 13.20", "H 2.67 5.20 12.67", "H 1.19 4.26 12.62", "H 0.75 4.81 15.05", "H 2.22 5.77 15.10", "H 3.58 3.73 14.55", "H 2.12 2.76 14.47", "H 1.64 3.33 16.90", "H 3.12 4.29 16.96", "H 4.47 2.22 16.43", "H 2.99 1.27 16.40", "H 2.54 1.89 18.81", "H 4.02 2.85 18.83", "H 5.38 0.78 18.34", "H 3.90 -0.18 18.32", "H 4.91 1.41 20.76", "H 3.45 0.44 20.72", "H 6.29 -0.66 20.24", "H 4.81 -1.62 20.22", "H 5.96 -0.09 22.62", "H 4.38 -0.92 22.63", "H 6.50 -2.12 23.30", "H -2.66 5.42 10.58", "H 0.47 2.34 10.81"]}, "run_times": ["rev-vdW-DF2 relaxation of a molecule in VASP, with the learned potential PET-MAD-S choosing the steps, 3 runs (39 atoms): 444 to 536 s each on 32 vCPUs (AMD EPYC).", "single points of a molecule in VASP, in rev-vdW-DF2, optB88-vdW, BEEF-vdW (39 atoms): 585 s on 32 vCPUs (AMD EPYC).", "single points of a molecule in VASP, in r²SCAN+rVV10 (39 atoms): 527 s on 32 vCPUs (AMD EPYC).", "search over packings with the learned potential PET-MAD-S and D3, 6 runs (58 to 114 atoms): 564 to 1,681 s each on 32 vCPUs (AMD EPYC, Intel Xeon).", "rev-vdW-DF2 relaxation in VASP, with the learned potential PET-MAD-S choosing the steps, 6 runs (75 to 114 atoms): 509 to 1,240 s each on 32 vCPUs (AMD EPYC).", "rev-vdW-DF2 relaxation in VASP, with the learned potential PET-MAD-S choosing the steps, 3 runs (36 atoms): 1,030 to 1,064 s each on 16 vCPUs (AMD EPYC).", "single points in VASP, in rev-vdW-DF2, optB88-vdW, BEEF-vdW, 2 runs (75 to 114 atoms): 669 to 1,637 s each on 32 vCPUs (AMD EPYC, Intel Xeon).", "single points in VASP, in r²SCAN+rVV10, 3 runs (36 to 114 atoms): 1,020 to 1,163 s each on 32 vCPUs (AMD EPYC).", "single points in VASP, in rev-vdW-DF2, with spin, 2 runs (75 to 114 atoms): 456 to 946 s each on 32 vCPUs (AMD EPYC, Intel Xeon).", "single points in VASP, in rev-vdW-DF2, optB88-vdW, BEEF-vdW (36 atoms): 792 s on 16 vCPUs (AMD EPYC).", "search over packings with the learned potential PET-MAD-S and D3, 6 runs (47 to 75 atoms): 228 to 510 s each on 16 vCPUs (AMD EPYC)."]}